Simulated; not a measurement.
{"material": "amorphous Si₅₉Y₃₄Al₇ oxide", "family": "silicate, aluminate and oxynitride glasses", "design": {"Al": 7, "Mg": 0, "Sr": 0, "La": 0, "Y": 34, "Sc": 0, "Ta": 0, "Ti": 0, "nitrogen": 0}, "nominal_atomic_percent": {"Si": 21.11, "Y": 12.16, "Al": 2.5, "O": 64.22}, "method": "One small cell of this glass, which a learned potential quenched from the melt. r²SCAN in the DFT code relaxed the atoms without spin, in a cell whose volume the potential had set, and HSE06 was run on the result. A gap lies between a cell's highest filled and lowest empty levels at Γ, so tail and defect states count. The formation energy is from the elements' crystals and O₂ and N₂ molecules, with no correction. The quench is many orders of magnitude faster than any real melt's, and the glass has no hydrogen or pores, so a deposited film may be denser or lighter. This composition may crystallise or unmix when it is really melted.", "check_against_measurements": "None of these values has been checked against measurements.", "atoms_in_the_cell": {"Al": 2, "O": 52, "Si": 17, "Y": 10}, "shows_crystalline_order": false, "formation_energy_ev_per_atom": -3.232, "r2scan_gap_ev": 4.727, "hse06_gap_ev": 5.831, "relaxation": {"converged": true, "steps": 8, "energy_change_ev": -0.121, "largest_force_left_ev_per_angstrom": 0.057}, "structure_from_the_learned_potential": {"cubic_cell_side_angstrom": 10.402, "positions_angstrom": {"Al": [[10.046, 9.84, 0.286], [3.905, 5.206, 7.474]], "O": [[2.286, 9.25, 5.274], [5.677, 1.958, 5.452], [6.104, 4.289, 1.413], [6.412, 8.03, 5.32], [2.567, 8.13, 9.397], [4.356, 3.108, 3.261], [7.675, 6.022, 6.602], [6.535, 8.968, 1.808], [2.166, 5.469, 7.535], [3.28, 6.859, 1.166], [3.506, 6.228, 3.933], [0.651, 7.725, 7.26], [0.466, 3.672, 3.876], [7.507, 2.392, 9.282], [6.569, 10.211, 9.538], [4.214, 4.865, 9.146], [0.08, 8.686, 9.437], [10.077, 1.53, 5.301], [4.859, 2.173, 8.044], [7.697, 7.928, 10.122], [0.184, 5.496, 0.228], [4.936, 9.606, 3.727], [3.954, 9.347, 1.187], [2.463, 1.565, 2.617], [5.215, 1.066, 1.947], [8.602, 3.978, 1.762], [7.043, 4.915, 4.252], [7.806, 0.46, 7.348], [9.457, 6.186, 4.567], [3.122, 1.444, 6.065], [0.702, 2.825, 1.074], [1.973, 10.023, 7.737], [4.465, 9.662, 6.556], [1.112, 0.191, 0.775], [9.926, 4.833, 7.984], [1.279, 3.32, 8.906], [9.212, 8.889, 1.534], [4.925, 6.496, 6.775], [9.123, 0.652, 9.808], [6.823, 8.099, 7.836], [5.1, 7.926, 9.816], [7.794, 1.143, 3.954], [8.862, 3.826, 5.656], [1.228, 7.209, 3.063], [7.86, 6.526, 1.839], [3.758, 2.8, 0.636], [4.023, 3.905, 6.228], [9.281, 9.53, 4.659], [10.242, 0.964, 2.824], [2.134, 4.901, 2.296], [7.853, 5.112, 9.946], [1.084, 3.543, 6.23]], "Si": [[1.357, 8.657, 8.4], [7.758, 0.819, 8.902], [5.182, 9.82, 2.17], [3.673, 8.113, 0.162], [4.493, 2.32, 6.508], [2.584, 6.447, 2.607], [2.943, 10.245, 6.422], [1.025, 4.329, 7.668], [6.449, 7.092, 6.62], [3.911, 2.105, 2.068], [7.837, 8.115, 1.366], [9.343, 0.643, 4.121], [10.242, 3.117, 5.252], [6.447, 8.617, 9.302], [7.5, 5.032, 1.135], [8.251, 5.299, 5.222], [1.02, 1.416, 1.794]], "Y": [[2.697, 3.931, 4.362], [6.653, 10.327, 5.616], [0.33, 8.034, 5.044], [9.445, 6.62, 9.078], [5.551, 3.305, 9.753], [4.2, 8.033, 4.999], [9.531, 3.345, 9.969], [10.237, 5.29, 2.483], [6.564, 2.998, 3.51], [2.345, 4.454, 0.067]]}}, "structure_relaxed_by_dft": {"cubic_cell_side_angstrom": 10.402, "positions_angstrom": {"Al": [[10.054, 9.779, 0.318], [3.916, 5.196, 7.493]], "O": [[2.287, 9.239, 5.332], [5.654, 1.957, 5.448], [6.114, 4.262, 1.448], [6.427, 8.058, 5.359], [2.581, 8.073, 9.386], [4.334, 3.105, 3.256], [7.694, 6.021, 6.595], [6.546, 9.011, 1.796], [2.175, 5.452, 7.573], [3.32, 6.911, 1.21], [3.451, 6.234, 3.97], [0.66, 7.725, 7.257], [0.504, 3.71, 3.844], [7.533, 2.359, 9.32], [6.526, 10.198, 9.489], [4.23, 4.833, 9.153], [0.1, 8.621, 9.472], [10.095, 1.559, 5.264], [4.916, 2.19, 8.031], [7.711, 7.947, 10.146], [0.185, 5.494, 0.178], [4.878, 9.559, 3.678], [3.975, 9.393, 1.111], [2.448, 1.553, 2.597], [5.209, 1.071, 1.962], [8.621, 4.022, 1.779], [6.975, 4.99, 4.268], [7.84, 0.472, 7.363], [9.44, 6.204, 4.542], [3.11, 1.439, 6.127], [0.716, 2.825, 1.043], [1.983, 10.009, 7.793], [4.48, 9.679, 6.583], [1.115, 0.162, 0.778], [9.911, 4.835, 7.946], [1.253, 3.311, 8.879], [9.23, 8.835, 1.582], [4.949, 6.478, 6.78], [9.092, 0.547, 9.848], [6.874, 8.055, 7.865], [5.109, 7.873, 9.802], [7.788, 1.158, 3.969], [8.832, 3.824, 5.54], [1.226, 7.222, 3.036], [7.83, 6.534, 1.851], [3.753, 2.782, 0.628], [4.003, 3.902, 6.228], [9.305, 9.562, 4.65], [10.185, 1.003, 2.768], [2.144, 4.93, 2.255], [7.821, 5.105, 9.963], [1.071, 3.581, 6.203]], "Si": [[1.353, 8.636, 8.416], [7.765, 0.792, 8.925], [5.17, 9.828, 2.147], [3.691, 8.116, 0.149], [4.482, 2.323, 6.521], [2.586, 6.461, 2.608], [2.947, 10.24, 6.476], [1.013, 4.332, 7.655], [6.465, 7.086, 6.634], [3.895, 2.093, 2.065], [7.83, 8.115, 1.383], [9.338, 0.673, 4.105], [10.252, 3.145, 5.206], [6.454, 8.601, 9.315], [7.487, 5.031, 1.156], [8.234, 5.321, 5.191], [1.011, 1.411, 1.771]], "Y": [[2.704, 3.976, 4.343], [6.673, 10.367, 5.663], [0.342, 8.058, 5.032], [9.408, 6.597, 9.051], [5.566, 3.268, 9.779], [4.221, 8.053, 5.024], [9.528, 3.351, 9.957], [10.261, 5.329, 2.444], [6.556, 3.032, 3.567], [2.335, 4.41, 0.025]]}}, "run_times": ["a learned potential's quench at 7 K/ps in LAMMPS, 4 melts to a run, 4 runs (397 to 402 atoms): 3,444 to 3,635 s each on 4 vCPUs (AMD EPYC).", "a learned potential's quench of 6 small cells in LAMMPS (81 atoms): 241 s on 4 vCPUs (AMD EPYC).", "r²SCAN relaxation, 6 runs (81 atoms): 20 to 49 s each on 16 vCPUs (AMD EPYC, Intel Xeon).", "r²SCAN single point, 6 runs (81 atoms): 6 to 11 s each on 16 vCPUs (AMD EPYC, Intel Xeon).", "HSE06 single point, 6 runs (81 atoms): 11 to 45 s each on 16 vCPUs (AMD EPYC, Intel Xeon)."]}